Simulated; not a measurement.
{"formula": "Y6ZnSi2", "space_group": "Immm", "property": "Bader charges", "method": {"name": "r²SCAN, with Bader's analysis of the density", "program": "our DFT code", "known_error": "In our tests on over 100 crystals, our DFT code's and VASP's mean charges of an element differed by 0.01 e in the median, and by about 0.3 e at most, in perchlorates, where our DFT code's match a calculation with all the electrons."}, "notes": ["Sites are numbered by element in the order of the structure's list, and are given only where an element's atoms differ by 0.05 e or more.", "A Bader charge is not an oxidation state: in a salt it's usually smaller, and in an alloy it also counts how the atoms share the space.", "Our own script averages the atoms' charges, and gives any maximum of the density on a bond between two like atoms of a non-metal or metalloid to those atoms.", "Electrons between the atoms, as in an electride, count as an atom's unless the density has a maximum there."], "structure": {"cell": {"a": 9.551, "b": 9.601, "c": 10.17}, "sites": [["Y", "8l", 0, 0.2985, 0.3248], ["Y", "8m", 0.1931, 0, 0.2498], ["Y", "8n", 0.1755, 0.2661, 0], ["Zn", "2a", 0, 0, 0], ["Zn", "2c", 0.5, 0.5, 0], ["Si", "4e", 0.3509, 0, 0], ["Si", "4j", 0.5, 0, 0.383]], "relaxed_in": "r²SCAN", "starting_structure": "a guess, made by putting other elements into a known structure and scaling its cell"}, "values": {"mean_charges_e": {"Y": 1.08, "Zn": -2.35, "Si": -2.07}, "charges_of_unlike_sites_e": {"Y1": 1.26, "Y2": 0.78, "Y3": 1.2, "Zn1": -2.11, "Zn2": -2.59, "Si1": -2.13, "Si2": -2.01}, "mean_basin_volumes_Å3": {"Y": 22.2, "Zn": 38.6, "Si": 30.8}}, "ground_state": {"method": "r²SCAN", "program": "our DFT code", "energy_above_hull_meV_per_atom": 24, "magnetic_order": "none"}, "run_times": {"this_property": ["Our DFT code, r²SCAN single point with Bader charges (18 atoms, 192 k-points): 19 s on 16 vCPUs (Intel Xeon)."]}}